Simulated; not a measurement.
{"formula": "BaAu3Al4", "space_group": "P4/mmm", "property": "plasma frequency and Fermi velocity", "method": {"name": "r²SCAN", "program": "The DFT code and BoltzTraP2 26.3.1", "known_error": "In our tests on 28 metals, its plasma frequencies missed the measured ones by 13% in the median and were mostly too high, most of all in the magnets Fe and FeSn, at 1.7 and 2.6 times the measured."}, "notes": ["BoltzTraP2 interpolated the bands from 288 irreducible k-points. The sums over the Fermi surface are at 300 K, without spin–orbit coupling. The plasma frequency is Drude's, unscreened. All electrons are taken to have one mean free path λ, which isn't calculated. Correlations that make electrons heavier are left out."], "values": {"plasma_frequency_eV": 5.63, "rms_fermi_velocity_1e5_m_per_s": 8.09, "resistivity_times_mean_free_path_1e-16_ohm_m2": 13.3, "lowest_plasma_frequency_eV": 3.93, "highest_plasma_frequency_eV": 6.31, "resistivity_times_mean_free_path_along_best_axis_1e-16_ohm_m2": 10.6, "resistivity_times_mean_free_path_along_worst_axis_1e-16_ohm_m2": 28.0}, "structure": {"cell": {"a": 4.378, "c": 8.808}, "sites": [["Ba", "1a", 0, 0, 0], ["Au", "1b", 0, 0, 0.5], ["Au", "2h", 0.5, 0.5, 0.1758], ["Al", "4i", 0, 0.5, 0.3357]], "relaxed_in": "r²SCAN", "starting_structure": "a guess, made by putting other elements into a known structure and scaling its cell"}, "ground_state": {"method": "r²SCAN", "program": "dft", "energy_above_hull_meV_per_atom": 23, "magnetic_order": "none"}, "notes_on_the_results": {"notes": ["The plasma frequency is 6.31 eV in the ab plane and 3.93 along c, with a root mean square of 5.63. On their own k-mesh, these sums have 0.39 states per eV and atom at the Fermi level.", "The resistivity times λ is 10.6 × 10⁻¹⁶ Ω m² in the ab plane and 28.0 along c, with a harmonic mean of 13.3."]}, "run_times": {"this_property": ["r²SCAN single point with band energies, 2 runs (8 atoms, 294 k-points): 10 s (bands at 56 k-points) and 11 s (bands at 126 k-points) on 4 vCPUs (AMD EPYC).", "r²SCAN single point with band energies, 3 runs (8 atoms, 294 k-points): from 8 s (bands at 288 k-points) to 9 s (bands at 320 k-points) on 16 vCPUs (AMD EPYC), summing to 26 s.", "BoltzTraP2, band interpolation and Boltzmann transport, 3 runs (8 atoms, 6 bands): from 8 s (56 irreducible k-points) to 10 s (126 irreducible k-points) on 4 vCPUs (AMD EPYC), summing to 26 s.", "Together these used 10 vCPU-minutes."]}}